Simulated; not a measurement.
{"material": "R-3m PdCoO₂(01-15) on I23 Bi₁₂SiO₂₀(100)", "family": "metals on semiconductors and insulators", "design": {"substrate": "Bi12SiO20", "film": "PdCoO2", "fit": 1}, "method": "One abrupt interface between two stoichiometric slabs in vacuum, at 0 K, with the film strained to the substrate. Indices are on the axes of each space group's standard setting. Each crystal was relaxed beforehand in r²SCAN+rVV10 in VASP. The learned potential PET-MAD ranked its faces and endings, and with D3 chose the arrangement, and but for magnetic metals and some other magnets set the film's thinning and inner displacements and each slab's far face, which DFT holds as they are. r²SCAN+rVV10 in our DFT code (PAW, 480 eV, dipole correction) relaxed up to 6 Å on each side of the interface, and the same atoms of each slab alone, for up to three pairs of endings. The values are those of the pair with the highest work of separation less the cost of its two cuts, which is the potential's less what the bare slabs gain in DFT. Band edges are those of the unstrained bulk crystals in HSE06, plus any spin–orbit shift, lined up by the atoms' potentials in each slab's middle, and followed to the interface along any field there. The spin–orbit shifts of Bi₁₂SiO₂₀ are HSE06's own, on that build. They're how far the whole zone's edges move, against the mean potential, when the coupling is turned on.", "check_against_measurements": {"summary": "The barriers were compared with published measurements on 249 pairs, whatever face was measured and with a pair's two barriers related by its measured gap, and were 0.45 eV off for electrons and 0.53 for holes (root mean square), with the largest misses on wide gaps. Their differences between two substrates under one metal beat predicting none, though for electrons only narrowly without the gaps of over 5 eV, but those between two metals on one substrate didn't: they were 0.44 eV off against 0.38, though 70% of those measured at 0.2 eV or more had the right sign. The works were compared with those of 62 pairs, mostly from liquid drops on ceramics or glass and then raised by 28% (the median by which the solid metals' calculated surface energies exceed their liquids' measured surface tensions), and were 0.76 J/m² too high on average, most of all on nitrides, SiC and diamond, and their differences were worse than predicting none (1.04 against 0.54 J/m²). The dipole is unchecked. Where two metals' barriers were calculated to differ by 0.65 eV or more, the measured difference was typically a third of that, so a ranking of metals is the calculation's, and may not hold in real contacts. The 25 electron barriers that were calculated at 0.6 eV or less, with 1.5 eV or more for holes, were 0.5 eV too low on average. About a fifth of the library was added after this comparison: most of its magnets, ordered alloys and semimetals, every crystal of over 24 atoms, and those with Pr, Nd or a noble gas. Eleven electron barriers with those metals, seven of them Cr's, were then 0.77 eV off, or 0.43 without Cr on BN, which was 2.2 eV too low. Three more were stopped unfinished.", "properties": {"electron barrier": {"bar": "missed, with an error in a change of substrate of 0.63 eV, against a bar of 0.40 and 1.31 for predicting no change", "least_change_taken_as_resolved": "0.65 eV"}, "hole barrier": {"bar": "missed, with an error in a change of substrate of 0.80 eV, against a bar of 0.40 and 1.71 for predicting no change", "least_change_taken_as_resolved": "0.8 eV"}}, "failed": {"a barrier's change between two metals on one substrate": "an error of 0.44 eV, against a bar of 0.40 and 0.38 for predicting no change", "work of separation": "an error in a change of 1.04 J/m², against a bar of 0.45 and 0.54 for predicting no change"}}, "known_limit": "Against measurements of liquid metals on crystals with a gap, this method's works of separation did worse than predicting no change. They are those of ideal, clean faces, and can be many times the measured ones, above all on diamond, SiC and nitrides.", "warnings": ["Only those faces of Bi₁₂SiO₂₀ that have small cells were tried, so it may have one of lower energy.", "Nothing tests how far the two crystals would react in time, or whether this interface could be grown. Other faces, endings or oxygen contents can give very different values."], "caution": "Some of these results are doubtful; see the notes after them.", "substrate": {"formula": "Bi12SiO20", "space_group": "I23", "lattice_lengths_A": [10.07, 10.07, 10.07], "face": "(100)", "cells_in_the_ending": 1, "outer_planes_before_relaxing": "O₂, Bi₄O₂ at 0.5 Å, O₄ at 1.2 Å, Bi₄O₂ at 1.8 Å", "on_the_relaxed_bare_face": "each element's outermost atom lies at a depth of 0.0 Å for Bi, 0.3 Å for O and 3.9 Å for Si", "hse06_gap_eV": 3.2, "r2scan_rvv10_gap_without_spin_orbit_coupling_eV": 2.82, "spin_orbit_coupling_included": true, "bare_ionisation_energy_eV": 5.63, "bare_electron_affinity_eV": 2.43}, "film": {"formula": "PdCoO2", "space_group": "R-3m", "lattice_lengths_A": [2.817, 2.817, 17.74], "face": "(01-15)", "cells_in_the_ending": 1, "outer_planes_before_relaxing": "Pd, CoO₂ at 1.0 Å, Pd at 2.0 Å, CoO₂ at 3.0 Å", "on_the_relaxed_bare_face": "each element's outermost atom lies at a depth of 0.0 Å for Pd, 0.7 Å for O and 0.9 Å for Co", "note": "The lattice lengths are the unstrained crystal's, and the bare levels the strained film's.", "bare_work_function_eV": 4.3}, "fit": "5 cells of PdCoO₂(01-15) on 1 of Bi₁₂SiO₂₀(100), with [5-501] along [001], in 101.4 Å² and 252 atoms; the film is strained by +1.1% and −0.8% in the plane and +0.2% along its normal", "values": {"electron_barrier_eV": 1.02, "hole_barrier_eV": 2.19, "work_of_separation_J_per_m2": 1.41, "shortest_distance_across_A": 1.93, "interface_dipole_eV": 0.85}, "standard_errors": {"work_of_separation_J_per_m2": 0.02, "electron_barrier_eV": 0.01, "hole_barrier_eV": 0.01, "interface_dipole_eV": 0.48, "shortest_distance_across_A": 0.02}, "definitions": {"electron_barrier_eV": "The substrate's conduction edge less the Fermi level.", "hole_barrier_eV": "The Fermi level less the substrate's valence edge.", "work_of_separation_J_per_m2": "The energy to part the interface into two relaxed slabs, with the film still strained.", "shortest_distance_across_A": "The shortest distance between an atom of the substrate and one of the film.", "interface_dipole_eV": "How far joining raises the film's levels against the substrate's, from where a common vacuum level puts them.", "standard_errors": "Rough allowances for tied endings, a field in a slab, charge in r²SCAN's bands or a semimetal's gap on the k-mesh. They aren't statistical, and leave out the method's own error."}, "search": ["the learned potential PET-MAD, with D3's dispersion, relaxed 64 placings of 4 pairs of endings, and has a work of separation of 1.35 J/m² for this one", "Bi₁₂SiO₂₀ ends, before relaxing and in one cell of its face, in O₂, Bi₄O₂ at 0.5 Å, O₄ at 1.2 Å, Bi₄O₂ at 1.8 Å", "PdCoO₂ ends, before relaxing and in one cell of its face, in Pd, CoO₂ at 1.0 Å, Pd at 2.0 Å, CoO₂ at 3.0 Å"], "other_endings": ["in the same DFT with Bi₁₂SiO₂₀ ending in O₂, Bi₄SiO₄ at 1.0 Å, O₂ at 1.9 Å, O₂ at 2.3 Å, which ranks 0.04 J/m² behind: electron barrier 1.00 eV, hole barrier 2.20 eV, dipole −0.11 eV and work of separation 1.38 J/m², with a bare ionisation energy of 6.61 eV for Bi₁₂SiO₂₀ and Co–O nearest across (its joined cell's furthest atom, of O, moved 0.76 Å)", "in the same DFT with PdCoO₂ ending in CoO₂, Pd at 1.1 Å, CoO₂ at 2.1 Å, which ranks 0.39 J/m² behind: electron barrier 1.84 eV, hole barrier 1.36 eV, dipole +1.48 eV and work of separation 1.02 J/m², with a bare work function of 5.75 eV for PdCoO₂ and Co–O nearest across (its joined cell's furthest atom, of O, moved 1.85 Å; less sure, for a rearranged joined cell and a rearranged bare slab)", "another pair of endings ties with the first, in this ranking or in the potential's alone, so its values could have come first"], "bonding": "shortest distance across 1.93 Å (Co–O, the film's atom first); contacts within 1.17 times their covalent radii and 0.7 Å of both atoms' shortest: Co–O 3.0 per nm² at 1.93–2.11 Å, Pd–O 2.0 per nm² at 2.05–2.08 Å, Pd–Bi 6.9 per nm² at 2.55–3.13 Å, Co–Bi 1.0 per nm² at 2.90 Å", "structure": {"cell_A": [[10.07, 0.0, 0.0], [0.0, 10.07, 0.0], [0.0, 0.0, 44.8]], "symbols": "O O Bi Bi O O Si O O Bi Bi O O O O Bi Bi Bi Bi O O O O O O O O Bi Bi Bi Bi O O O O Bi Bi O O Si O O Bi Bi O O O O Bi Bi Bi Bi O O O O O O O O Bi Bi Bi Bi O O O O Bi Bi O O Si O O Bi Bi O O O O Bi Bi Bi Bi O O O O O O O O Bi Bi Bi Bi O O O O Bi Bi O O Si O O Bi Bi O O O O Bi Bi Bi Bi O O O O O O O O Bi Bi Bi Bi O O O Co O Pd O Co O Pd O Co O Pd O Co O Pd O Co O Pd O Co O Pd O Co O Pd O Co O Pd O Co O Pd O Co O Pd O Co O Pd O Co O Pd O Co O Pd O Co O Pd O Co O Pd O Co O Pd O Co O Pd O Co O Pd O Co O Pd O Co O Pd O Co O Pd O Co O Pd O Co O Pd O Co O Pd O Co O Pd O Co O Pd O Co O Pd O Co O Pd O Co O Pd O Co O Pd", "substrate_atoms": 132, "positions_from_the_learned_potential_A": [[1.05, 0.92, 6.57], [9.02, 9.15, 6.58], [8.55, 3.18, 7.66], [1.53, 6.9, 7.67], [6.21, 7.88, 7.35], [3.87, 2.19, 7.35], [0.0, 10.07, 7.39], [3.35, 7.79, 7.84], [6.72, 2.29, 7.84], [1.94, 2.8, 7.28], [8.13, 7.27, 7.28], [0.87, 9.04, 8.37], [9.2, 1.03, 8.36], [7.61, 5.08, 8.48], [2.47, 5.0, 8.48], [6.78, 9.98, 8.99], [3.29, 0.09, 8.99], [4.93, 6.88, 8.93], [5.15, 3.19, 8.93], [8.15, 8.01, 9.29], [1.92, 2.06, 9.28], [9.56, 3.5, 9.6], [0.52, 6.58, 9.6], [4.96, 1.32, 9.87], [5.11, 8.76, 9.87], [3.22, 6.86, 10.51], [6.86, 3.22, 10.52], [9.92, 8.38, 10.53], [0.15, 1.69, 10.53], [2.03, 5.13, 10.55], [8.04, 4.95, 10.56], [2.48, 9.91, 10.95], [7.59, 0.16, 10.95], [6.05, 5.95, 11.39], [4.03, 4.12, 11.39], [3.28, 8.24, 12.18], [6.79, 1.83, 12.18], [1.34, 2.56, 12.2], [8.73, 7.51, 12.2], [5.04, 5.04, 12.33], [8.73, 2.56, 12.46], [1.34, 7.51, 12.46], [6.79, 8.24, 12.47], [3.28, 1.83, 12.47], [5.99, 4.08, 13.28], [4.08, 5.99, 13.28], [2.48, 0.13, 13.67], [7.59, 9.94, 13.67], [1.83, 4.89, 14.09], [8.24, 5.18, 14.09], [9.92, 1.76, 14.16], [0.15, 8.31, 14.16], [3.05, 3.05, 14.32], [7.02, 7.02, 14.32], [4.9, 8.73, 14.8], [5.17, 1.34, 14.8], [9.94, 6.38, 14.89], [0.13, 3.69, 14.89], [8.08, 1.99, 15.38], [1.99, 8.08, 15.38], [4.89, 3.28, 15.54], [5.18, 6.79, 15.54], [6.86, 0.15, 15.61], [3.21, 9.92, 15.61], [7.51, 4.9, 16.02], [2.56, 5.17, 16.02], [0.95, 0.95, 16.41], [9.12, 9.12, 16.41], [8.31, 3.21, 17.22], [1.76, 6.86, 17.22], [6.38, 7.59, 17.23], [3.69, 2.48, 17.23], [0.0, 0.0, 17.36], [3.69, 7.59, 17.5], [6.38, 2.48, 17.5], [1.76, 3.21, 17.51], [8.31, 6.86, 17.51], [0.95, 9.12, 18.32], [9.12, 0.95, 18.32], [7.51, 5.17, 18.7], [2.56, 4.9, 18.7], [6.86, 9.92, 19.12], [3.21, 0.15, 19.12], [4.89, 6.79, 19.19], [5.18, 3.28, 19.19], [8.08, 8.08, 19.35], [1.99, 1.99, 19.35], [9.94, 3.69, 19.84], [0.13, 6.38, 19.84], [4.9, 1.34, 19.92], [5.17, 8.73, 19.92], [3.05, 7.02, 20.41], [7.02, 3.05, 20.41], [9.92, 8.31, 20.57], [0.15, 1.76, 20.57], [1.83, 5.18, 20.64], [8.24, 4.89, 20.64], [2.4, 9.89, 21.01], [7.64, 0.12, 21.07], [5.99, 6.12, 21.45], [4.17, 4.15, 21.53], [3.38, 8.33, 22.21], [6.78, 1.87, 22.29], [1.3, 2.51, 22.28], [8.91, 7.48, 22.3], [5.21, 5.06, 22.42], [8.73, 2.58, 22.74], [1.63, 7.5, 23.05], [7.05, 8.3, 22.66], [3.31, 1.87, 22.36], [6.31, 4.1, 23.18], [4.36, 5.86, 23.59], [2.6, 0.13, 23.59], [7.96, 9.97, 23.9], [1.88, 4.88, 24.16], [8.0, 4.81, 24.7], [10.02, 1.74, 24.2], [0.56, 8.18, 24.77], [3.17, 2.97, 24.15], [7.11, 6.86, 24.5], [4.95, 8.67, 24.36], [5.6, 1.53, 24.62], [0.32, 6.21, 25.29], [0.42, 3.57, 25.04], [8.4, 2.18, 25.85], [2.37, 8.36, 26.0], [4.55, 3.25, 25.8], [5.17, 6.81, 25.44], [7.11, 0.53, 25.72], [3.65, 9.99, 25.39], [6.36, 4.64, 26.08], [2.79, 4.74, 26.04], [6.09, 6.08, 38.23], [4.26, 6.26, 38.01], [8.43, 0.36, 37.97], [7.19, 7.18, 37.05], [4.09, 6.1, 36.2], [8.26, 0.2, 36.12], [8.39, 8.38, 35.98], [5.25, 7.26, 35.07], [8.16, 0.1, 34.21], [8.3, 8.29, 34.09], [6.41, 8.42, 33.95], [5.29, 5.28, 33.08], [8.21, 8.19, 32.2], [6.32, 8.33, 32.07], [6.45, 6.45, 31.95], [9.37, 9.35, 31.09], [6.23, 8.24, 30.2], [6.36, 6.35, 30.06], [4.48, 6.49, 30.0], [7.46, 9.42, 29.12], [6.23, 6.27, 28.2], [4.27, 6.32, 28.18], [4.54, 4.51, 28.01], [7.6, 7.49, 27.07], [8.1, 4.06, 38.23], [6.28, 4.25, 38.01], [0.37, 8.42, 37.97], [9.2, 5.16, 37.05], [6.11, 4.09, 36.2], [0.2, 8.25, 36.12], [0.33, 6.37, 35.98], [7.27, 5.25, 35.07], [0.1, 8.15, 34.21], [0.24, 6.28, 34.09], [8.43, 6.41, 33.95], [7.3, 3.27, 33.08], [0.14, 6.17, 32.21], [8.33, 6.31, 32.07], [8.45, 4.42, 31.92], [1.29, 7.33, 31.08], [8.25, 6.21, 30.19], [8.37, 4.33, 30.02], [6.5, 4.46, 29.9], [9.42, 7.4, 29.06], [8.31, 4.27, 28.13], [6.41, 4.4, 28.01], [6.54, 2.49, 27.85], [9.45, 5.43, 26.97], [0.05, 2.05, 38.23], [8.29, 2.24, 38.01], [2.39, 6.4, 37.97], [1.14, 3.15, 37.05], [8.12, 2.07, 36.2], [2.21, 6.24, 36.12], [2.34, 4.35, 35.98], [9.28, 3.23, 35.07], [2.12, 6.14, 34.21], [2.25, 4.27, 34.09], [0.37, 4.39, 33.95], [9.32, 1.26, 33.08], [2.15, 4.16, 32.21], [0.26, 4.29, 32.07], [0.39, 2.41, 31.92], [3.32, 5.34, 31.12], [0.17, 4.2, 30.19], [0.31, 2.33, 30.02], [8.5, 2.45, 29.82], [1.34, 5.41, 29.11], [0.26, 2.25, 28.11], [8.42, 2.36, 27.92], [8.56, 0.47, 27.89], [1.49, 3.53, 27.12], [2.06, 0.04, 38.23], [0.23, 0.22, 38.01], [4.4, 4.39, 37.97], [3.16, 1.14, 37.05], [0.06, 0.06, 36.2], [4.23, 4.22, 36.12], [4.36, 2.34, 35.98], [1.23, 1.22, 35.07], [4.13, 4.13, 34.21], [4.27, 2.25, 34.09], [2.38, 2.38, 33.95], [1.26, 9.31, 33.08], [4.17, 2.16, 32.2], [2.28, 2.28, 32.07], [2.42, 0.4, 31.94], [5.35, 3.32, 31.07], [2.18, 2.19, 30.2], [2.31, 0.29, 30.06], [0.44, 0.45, 29.94], [3.38, 3.42, 29.17], [2.15, 0.13, 28.19], [0.3, 0.29, 28.1], [0.39, 8.54, 27.84], [3.38, 1.57, 27.38], [4.07, 8.09, 38.23], [2.25, 8.28, 38.01], [6.41, 2.37, 37.97], [5.17, 9.19, 37.05], [2.08, 8.11, 36.2], [6.24, 2.21, 36.12], [6.37, 0.32, 35.98], [3.24, 9.27, 35.07], [6.15, 2.11, 34.21], [6.28, 0.24, 34.09], [4.4, 0.37, 33.95], [3.28, 7.3, 33.08], [6.2, 0.15, 32.2], [4.31, 0.28, 32.07], [4.44, 8.47, 31.95], [7.36, 1.31, 31.04], [4.21, 0.18, 30.18], [4.31, 8.36, 30.08], [2.42, 8.47, 29.91], [5.45, 1.38, 29.09], [4.15, 8.2, 28.21], [2.27, 8.33, 28.0], [2.47, 6.5, 27.99], [5.55, 9.32, 27.28]], "relaxed_positions_A": [[1.05, 0.92, 6.57], [9.02, 9.15, 6.58], [8.55, 3.18, 7.66], [1.53, 6.9, 7.67], [6.21, 7.88, 7.35], [3.87, 2.19, 7.35], [0.0, 10.07, 7.39], [3.35, 7.79, 7.84], [6.72, 2.29, 7.84], [1.94, 2.8, 7.28], [8.13, 7.27, 7.28], [0.87, 9.04, 8.37], [9.2, 1.03, 8.36], [7.61, 5.08, 8.48], [2.47, 5.0, 8.48], [6.78, 9.98, 8.99], [3.29, 0.09, 8.99], [4.93, 6.88, 8.93], [5.15, 3.19, 8.93], [8.15, 8.01, 9.29], [1.92, 2.06, 9.28], [9.56, 3.5, 9.6], [0.52, 6.58, 9.6], [4.96, 1.32, 9.87], [5.11, 8.76, 9.87], [3.22, 6.86, 10.51], [6.86, 3.22, 10.52], [9.92, 8.38, 10.53], [0.15, 1.69, 10.53], [2.03, 5.13, 10.55], [8.04, 4.95, 10.56], [2.48, 9.91, 10.95], [7.59, 0.16, 10.95], [6.05, 5.95, 11.39], [4.03, 4.12, 11.39], [3.28, 8.24, 12.18], [6.79, 1.83, 12.18], [1.34, 2.56, 12.2], [8.73, 7.51, 12.2], [5.04, 5.04, 12.33], [8.73, 2.56, 12.46], [1.34, 7.51, 12.46], [6.79, 8.24, 12.47], [3.28, 1.83, 12.47], [5.99, 4.08, 13.28], [4.08, 5.99, 13.28], [2.48, 0.13, 13.67], [7.59, 9.94, 13.67], [1.83, 4.89, 14.09], [8.24, 5.18, 14.09], [9.92, 1.76, 14.16], [0.15, 8.31, 14.16], [3.05, 3.05, 14.32], [7.02, 7.02, 14.32], [4.9, 8.73, 14.8], [5.17, 1.34, 14.8], [9.94, 6.38, 14.89], [0.13, 3.69, 14.89], [8.08, 1.99, 15.38], [1.99, 8.08, 15.38], [4.89, 3.28, 15.54], [5.18, 6.79, 15.54], [6.86, 0.15, 15.61], [3.21, 9.92, 15.61], [7.51, 4.9, 16.02], [2.56, 5.17, 16.02], [0.95, 0.95, 16.41], [9.12, 9.12, 16.41], [8.31, 3.21, 17.22], [1.76, 6.86, 17.22], [6.38, 7.59, 17.23], [3.69, 2.48, 17.23], [0.0, 0.0, 17.36], [3.69, 7.59, 17.5], [6.38, 2.48, 17.5], [1.76, 3.21, 17.51], [8.31, 6.86, 17.51], [0.95, 9.12, 18.32], [9.12, 0.95, 18.32], [7.51, 5.17, 18.7], [2.56, 4.9, 18.7], [6.86, 9.92, 19.12], [3.21, 0.15, 19.12], [4.89, 6.79, 19.19], [5.18, 3.28, 19.19], [8.08, 8.08, 19.35], [1.99, 1.99, 19.35], [9.94, 3.69, 19.84], [0.13, 6.38, 19.84], [4.9, 1.34, 19.92], [5.17, 8.73, 19.92], [3.05, 7.02, 20.41], [7.02, 3.05, 20.41], [9.92, 8.31, 20.57], [0.15, 1.76, 20.57], [1.83, 5.18, 20.64], [8.24, 4.89, 20.64], [2.4, 9.88, 21.01], [7.63, 0.11, 21.06], [5.98, 6.1, 21.43], [4.16, 4.13, 21.54], [3.4, 8.33, 22.21], [6.8, 1.87, 22.31], [1.32, 2.52, 22.24], [8.9, 7.46, 22.28], [5.22, 5.05, 22.41], [8.76, 2.55, 22.7], [1.64, 7.51, 23.02], [7.06, 8.31, 22.65], [3.31, 1.88, 22.36], [6.33, 4.1, 23.16], [4.38, 5.86, 23.59], [2.61, 0.11, 23.6], [8.0, 9.99, 23.83], [1.9, 4.86, 24.16], [8.06, 4.88, 24.71], [10.04, 1.76, 24.21], [0.61, 8.21, 24.77], [3.11, 2.91, 24.16], [7.13, 6.91, 24.52], [4.93, 8.63, 24.34], [5.63, 1.42, 24.59], [0.34, 6.25, 25.28], [0.38, 3.61, 25.0], [8.41, 2.14, 25.84], [2.39, 8.38, 26.02], [4.59, 3.28, 25.77], [5.19, 6.8, 25.46], [7.17, 0.43, 25.7], [3.71, 10.02, 25.37], [6.46, 4.73, 26.1], [2.77, 4.72, 26.03], [6.08, 6.1, 38.22], [4.25, 6.29, 38.0], [8.42, 0.38, 37.96], [7.18, 7.2, 37.04], [4.08, 6.12, 36.18], [8.25, 0.22, 36.11], [8.38, 8.41, 35.97], [5.24, 7.29, 35.06], [8.15, 0.12, 34.2], [8.29, 8.32, 34.08], [6.4, 8.45, 33.94], [5.28, 5.31, 33.07], [8.2, 8.22, 32.19], [6.31, 8.36, 32.06], [6.45, 6.47, 31.94], [9.36, 9.37, 31.07], [6.23, 8.27, 30.19], [6.36, 6.38, 30.06], [4.48, 6.52, 29.99], [7.45, 9.45, 29.12], [6.24, 6.33, 28.19], [4.29, 6.35, 28.18], [4.55, 4.55, 27.99], [7.57, 7.67, 26.97], [8.09, 4.09, 38.22], [6.27, 4.28, 38.0], [0.36, 8.44, 37.96], [9.19, 5.19, 37.04], [6.1, 4.11, 36.18], [0.19, 8.28, 36.11], [0.32, 6.39, 35.97], [7.26, 5.27, 35.06], [0.09, 8.18, 34.2], [0.23, 6.31, 34.08], [8.42, 6.43, 33.94], [7.3, 3.3, 33.07], [0.13, 6.2, 32.19], [8.32, 6.33, 32.06], [8.45, 4.45, 31.92], [1.28, 7.36, 31.06], [8.24, 6.25, 30.17], [8.37, 4.36, 30.02], [6.49, 4.5, 29.9], [9.4, 7.43, 29.03], [8.32, 4.32, 28.13], [6.43, 4.45, 28.02], [6.55, 2.55, 27.85], [9.47, 5.5, 26.98], [0.04, 2.07, 38.22], [8.28, 2.26, 38.0], [2.38, 6.43, 37.96], [1.13, 3.18, 37.04], [8.11, 2.1, 36.18], [2.2, 6.26, 36.11], [2.33, 4.38, 35.97], [9.27, 3.26, 35.06], [2.11, 6.17, 34.2], [2.25, 4.29, 34.08], [0.36, 4.42, 33.94], [9.31, 1.28, 33.07], [2.14, 4.19, 32.19], [0.26, 4.32, 32.06], [0.39, 2.44, 31.92], [3.31, 5.37, 31.1], [0.18, 4.23, 30.18], [0.3, 2.35, 30.02], [8.49, 2.49, 29.84], [1.36, 5.43, 29.1], [0.26, 2.27, 28.13], [8.42, 2.38, 27.93], [8.56, 0.51, 27.92], [1.48, 3.56, 27.13], [2.05, 0.06, 38.22], [0.22, 0.25, 38.0], [4.39, 4.41, 37.96], [3.15, 1.16, 37.04], [0.05, 0.08, 36.18], [4.22, 4.25, 36.11], [4.35, 2.36, 35.97], [1.22, 1.24, 35.06], [4.12, 4.15, 34.2], [4.26, 2.28, 34.08], [2.37, 2.41, 33.94], [1.25, 9.34, 33.07], [4.17, 2.19, 32.19], [2.28, 2.31, 32.06], [2.42, 0.43, 31.94], [5.34, 3.36, 31.06], [2.18, 2.22, 30.18], [2.31, 0.31, 30.05], [0.44, 0.47, 29.94], [3.39, 3.45, 29.15], [2.15, 0.16, 28.19], [0.3, 0.31, 28.12], [0.41, 8.57, 27.85], [3.38, 1.62, 27.32], [4.06, 8.12, 38.22], [2.24, 8.3, 38.0], [6.4, 2.4, 37.96], [5.16, 9.22, 37.04], [2.07, 8.14, 36.18], [6.23, 2.24, 36.11], [6.36, 0.35, 35.97], [3.23, 9.3, 35.06], [6.14, 2.14, 34.2], [6.27, 0.26, 34.08], [4.39, 0.39, 33.94], [3.27, 7.32, 33.07], [6.19, 0.18, 32.18], [4.3, 0.31, 32.06], [4.43, 8.5, 31.95], [7.36, 1.34, 31.03], [4.21, 0.22, 30.17], [4.31, 8.39, 30.07], [2.42, 8.5, 29.92], [5.44, 1.46, 29.1], [4.15, 8.23, 28.21], [2.27, 8.35, 28.0], [2.49, 6.52, 27.98], [5.5, 9.48, 27.34]], "largest_force_eV_per_A": 0.062}, "notes_on_the_results": {"warnings": ["Alone, the slab of Bi₁₂SiO₂₀ has rearranged, moving an atom of O by 1.9 Å. Its bare levels are that slab's, and the work is measured against it.", "The comparison with measurements had no search of the whole zone, and took every spin–orbit shift from r²SCAN, so it doesn't test how the edges of Bi₁₂SiO₂₀ are found here."]}, "run_times": ["structure search with the learned potential PET-MAD and D3 (252 atoms): 1,330 s on 16 vCPUs (AMD EPYC).", "r²SCAN+rVV10 potentials and edges of a bulk crystal in our DFT code (33 atoms): 11 s on 16 vCPUs (AMD EPYC).", "HSE06 band edges of a bulk crystal in our DFT code (33 atoms): 18 s on 60 vCPUs (AMD EPYC).", "r²SCAN+rVV10 relaxation of a slab in our DFT code, 7 runs (120 to 252 atoms): 164 to 1,960 s each on 16 vCPUs (AMD EPYC, Intel Xeon).", "r²SCAN+rVV10 single point of a slab in our DFT code, 3 runs (252 atoms): 576 to 945 s each on 60 vCPUs (Intel Xeon).", "r²SCAN+rVV10 single point of a slab in our DFT code, 4 runs (120 to 132 atoms): 186 to 355 s each on 16 vCPUs (AMD EPYC).", "HSE06 band edges of Bi₁₂SiO₂₀, at listed points and over the zone, in our DFT code (33 atoms): 38 s on 16 vCPUs (AMD EPYC).", "HSE06 band edges of Bi₁₂SiO₂₀ over the zone, without and with spin–orbit coupling, each started from r²SCAN, in our DFT code (33 atoms): 369 s on 16 vCPUs (Intel Xeon)."]}